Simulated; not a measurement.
{"series": "Co clusters on bare TaC(100)", "what_changes": "the number of atoms", "about": "These values are gathered from the members' own records, and the series may have further members that aren't given here. A pair of members is compared in the methods that have both. The methods disagree on it if two put it in opposite orders, each by more than any stated margin, and it's otherwise too close to tell if one is within that margin. Signs are counted likewise. A percentage is null where the mean size is within the margin. Agreement between methods doesn't show that they're right.", "quantities": [{"quantity": "binding of the last atom, against a lone adatom, in eV", "methods_and_checks": ["Slab DFT in our DFT code, on the lowest flat and heaped clusters that a search with learned potentials and DFT found. Each semilocal method relaxed those, and any hybrid's or VASP's values are single points. A positive binding is a gain. One that breaks or much stretches a bond of the slab counts as reacted, and is used only where no other was found, or where most clusters react. A cluster is heaped if an atom sits on top of others, or stands over 1.2 Å above one and clearly further from the slab, so an upright one counts. Any other is called flat, and can be tilted, puckered or even three-dimensional. Either may be a saddle. This method missed our own marks against measurements. In r²SCAN+rVV10, dimers' binding on metals had a median error of 47% (0.09 eV; always guessing the measured median gives 34%), too strong in 6 of 14, with the right sign in 10 of 11 changes over 0.1 eV. Lone atoms' binding, nearly all on metals, had a median error of 26% (0.53 eV; always guessing the measured median gives 15%), too strong in 21 of 26, with the right sign in 48 of 62 changes over 0.1 eV. Whether the flat cluster of six is the lower gave the observed wetting in 50 of 59 pairs, and wrongly said 'wets' in 9 and 'does not wet' in 0, while guessing that metals alone are wetted gets 50. No nitride, silica or passivated face was among these. The search can miss a form's lowest cluster, and the slab, its mesh or a sheet's cell can be too small. A search of twice the effort from another seed, on 25 random pairs whose surface mostly stays intact, ended over 0.1 eV lower for 8 of 129 structures and as much higher for 1 (by at most 1.2 eV, or 11% of that one's binding against free atoms). It found 6 forms that the first hadn't, and missed 3. With a denser mesh (and a metal one layer thicker) or a wider sheet, the binding per atom of 12 clusters of four against free atoms moved by at most 0.09 eV (2%). Heaped less flat moved by at most 0.11 eV (10% of its mean size), but for one case whose new search missed the lowest heap, by 2.0 eV."], "members": [{"member": "2 atoms", "r²SCAN+rVV10": 1.24, "RPBE": 1.16}, {"member": "3 atoms", "r²SCAN+rVV10": 1.05, "RPBE": 0.9}, {"member": "4 atoms", "r²SCAN+rVV10": 1.39, "RPBE": 1.26}, {"member": "5 atoms", "note": "Its own record lists doubts.", "r²SCAN+rVV10": 1.26, "RPBE": 1.2}, {"member": "6 atoms", "note": "Its own record lists doubts.", "r²SCAN+rVV10": 1.02, "RPBE": 0.83}], "agreement": {"margin": 0.05, "RPBE against r²SCAN+rVV10": {"on_each_member's_sign": {"agree": 5, "disagree": 0}, "on_each_pair's_order": {"agree": 8, "disagree": 0, "too_close_to_tell": 2}, "mean_difference": -0.122, "mean_absolute_difference_as_percent_of_the_mean_size": 10.2, "mean_absolute_difference_in_changes_between_members_as_percent_of_their_mean_size": 34.7}}}, {"quantity": "energy per atom over the bulk metal, in eV", "methods_and_checks": ["Slab DFT in our DFT code, on the lowest flat and heaped clusters that a search with learned potentials and DFT found. Each semilocal method relaxed those, and any hybrid's or VASP's values are single points. A positive binding is a gain. One that breaks or much stretches a bond of the slab counts as reacted, and is used only where no other was found, or where most clusters react. A cluster is heaped if an atom sits on top of others, or stands over 1.2 Å above one and clearly further from the slab, so an upright one counts. Any other is called flat, and can be tilted, puckered or even three-dimensional. Either may be a saddle. This method missed our own marks against measurements. In r²SCAN+rVV10, dimers' binding on metals had a median error of 47% (0.09 eV; always guessing the measured median gives 34%), too strong in 6 of 14, with the right sign in 10 of 11 changes over 0.1 eV. Lone atoms' binding, nearly all on metals, had a median error of 26% (0.53 eV; always guessing the measured median gives 15%), too strong in 21 of 26, with the right sign in 48 of 62 changes over 0.1 eV. Whether the flat cluster of six is the lower gave the observed wetting in 50 of 59 pairs, and wrongly said 'wets' in 9 and 'does not wet' in 0, while guessing that metals alone are wetted gets 50. No nitride, silica or passivated face was among these. The search can miss a form's lowest cluster, and the slab, its mesh or a sheet's cell can be too small. A search of twice the effort from another seed, on 25 random pairs whose surface mostly stays intact, ended over 0.1 eV lower for 8 of 129 structures and as much higher for 1 (by at most 1.2 eV, or 11% of that one's binding against free atoms). It found 6 forms that the first hadn't, and missed 3. With a denser mesh (and a metal one layer thicker) or a wider sheet, the binding per atom of 12 clusters of four against free atoms moved by at most 0.09 eV (2%). Heaped less flat moved by at most 0.11 eV (10% of its mean size), but for one case whose new search missed the lowest heap, by 2.0 eV."], "members": [{"member": "2 atoms", "r²SCAN+rVV10": 1.29, "RPBE": 1.11}, {"member": "3 atoms", "r²SCAN+rVV10": 1.15, "RPBE": 1.01}, {"member": "4 atoms", "r²SCAN+rVV10": 0.99, "RPBE": 0.86}, {"member": "5 atoms", "note": "Its own record lists doubts.", "r²SCAN+rVV10": 0.92, "RPBE": 0.79}, {"member": "6 atoms", "note": "Its own record lists doubts.", "r²SCAN+rVV10": 0.92, "RPBE": 0.8}], "agreement": {"margin": 0.04, "RPBE against r²SCAN+rVV10": {"on_each_member's_sign": {"agree": 5, "disagree": 0}, "on_each_pair's_order": {"agree": 9, "disagree": 0, "too_close_to_tell": 1}, "mean_difference": -0.14, "mean_absolute_difference_as_percent_of_the_mean_size": 13.3, "mean_absolute_difference_in_changes_between_members_as_percent_of_their_mean_size": 13.4}}}, {"quantity": "heaped less flat, for the whole cluster (positive if flat is lower), in eV", "methods_and_checks": ["Slab DFT in our DFT code, on the lowest flat and heaped clusters that a search with learned potentials and DFT found. Each semilocal method relaxed those, and any hybrid's or VASP's values are single points. A positive binding is a gain. One that breaks or much stretches a bond of the slab counts as reacted, and is used only where no other was found, or where most clusters react. A cluster is heaped if an atom sits on top of others, or stands over 1.2 Å above one and clearly further from the slab, so an upright one counts. Any other is called flat, and can be tilted, puckered or even three-dimensional. Either may be a saddle. This method missed our own marks against measurements. In r²SCAN+rVV10, dimers' binding on metals had a median error of 47% (0.09 eV; always guessing the measured median gives 34%), too strong in 6 of 14, with the right sign in 10 of 11 changes over 0.1 eV. Lone atoms' binding, nearly all on metals, had a median error of 26% (0.53 eV; always guessing the measured median gives 15%), too strong in 21 of 26, with the right sign in 48 of 62 changes over 0.1 eV. Whether the flat cluster of six is the lower gave the observed wetting in 50 of 59 pairs, and wrongly said 'wets' in 9 and 'does not wet' in 0, while guessing that metals alone are wetted gets 50. No nitride, silica or passivated face was among these. The search can miss a form's lowest cluster, and the slab, its mesh or a sheet's cell can be too small. A search of twice the effort from another seed, on 25 random pairs whose surface mostly stays intact, ended over 0.1 eV lower for 8 of 129 structures and as much higher for 1 (by at most 1.2 eV, or 11% of that one's binding against free atoms). It found 6 forms that the first hadn't, and missed 3. With a denser mesh (and a metal one layer thicker) or a wider sheet, the binding per atom of 12 clusters of four against free atoms moved by at most 0.09 eV (2%). Heaped less flat moved by at most 0.11 eV (10% of its mean size), but for one case whose new search missed the lowest heap, by 2.0 eV."], "members": [{"member": "5 atoms", "note": "Its own record lists doubts.", "r²SCAN+rVV10": -0.22, "RPBE": -0.44}, {"member": "6 atoms", "note": "Its own record lists doubts.", "r²SCAN+rVV10": -0.03, "RPBE": -0.45}], "agreement": {"margin": 0.05, "RPBE against r²SCAN+rVV10": {"on_each_member's_sign": {"agree": 1, "disagree": 0, "too_close_to_tell": 1}, "on_each_pair's_order": {"agree": 0, "disagree": 0, "too_close_to_tell": 1}, "mean_difference": -0.32, "mean_absolute_difference_as_percent_of_the_mean_size": 256.0, "mean_absolute_difference_in_changes_between_members_as_percent_of_their_mean_size": 105.3}}}]}